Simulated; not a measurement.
{"subject": "a clean grain boundary", "material": "ZrN (rock salt)", "boundary": "Σ5 (210)[001] symmetric tilt boundary", "method": "Plane-wave PAW DFT in our DFT code, at 0 K, without vibrations or spin–orbit coupling. The cell is a periodic bicrystal of 48 atoms, with two equivalent boundaries about 13 Å apart. r²SCAN relaxed its atoms (to 0.01 eV/Å, from a shaken start in place of the program's test for saddles) and its third vector, with the other two held at r²SCAN's bulk lattice. The boundary's energy is the bicrystal's excess over the perfect crystal, on the same k-points in the plane. The work of separation is the energy to part one boundary into two faces in the same repeat, so it has no plastic work and no larger reconstruction. The faces are as the cut leaves them, and may keep part of the boundary. r²SCAN relaxed the faces on a coarser mesh, and their energy is on the bicrystal's. The values in PBEsol and RPBE are single points on r²SCAN's structures, scaled evenly to each method's own bulk volume. The bicrystal's mesh has 150 k-points, a Gaussian smearing of 0.15 eV is extrapolated to none, and the smooth cutoff's middle is 510 eV in r²SCAN, 480 eV in PBEsol and 480 eV in RPBE. The search for lower electronic states was on for these energies.", "search": "Potentials only proposed the structures. 1,109 trials, many with annealing, varied the grains' slide and the boundary's number of atoms, in repeats of up to 4 coincidence cells, at the crystal's own composition. Most ran on the learned potential NEP89, and the learned potential PET-MAD ranked the best. The first two searches, which were independent, ended on the same energy. r²SCAN relaxed 5 candidates, and this is the lowest that ended soundly, or the simplest within 0.003 J/m² plus 0.7% of it. The cut is the weakest that the potential found among 29 flat and wavy ones.", "lab_check": "Our energies of conducting compounds' boundaries have no lab check, as we found no usable measurement.", "our_tests": "These are of samples from all our crystals. Of 62 boundaries searched again, about three times as long and from other seeds, 4 fell by 3 to 5% in energy and no other by over 1%. In 30, grains 1.7 times as thick changed the energy by 1.3% on average (at most 6.5%), and the excess volume by 0.03 Å (10% of its mean). Relaxing 13 again, with no symmetry and the program's own tolerances and test for saddles, left 12 within 0.5%, while one grain of the other transformed. On six, VASP's r²SCAN was within 3% of our DFT code's in the work of separation, and in the energy within 4%, or 0.003 J/m² for a twin of 0.02.", "doubts": ["Its work of separation is an upper bound, as a larger repeat or a further search may find a weaker cut."], "geometry": {"relation": "The upper grain is the lower one turned by 180° about the boundary's normal.", "disorientation_deg": 36.9, "lower_grain's_directions": {"x": "[001]", "y": "[1-20]"}, "r²SCAN_lattice_constants_A": [4.586, 4.586, 4.586], "in_series": ["symmetric tilt about [001], at 53.1° (the tilt angle, which is 0° on (100))", "symmetric tilt about [11-2], at 101.5° (the tilt angle, which is 0° on (1-10))", "the misorientation of the (310) twin, on other planes through [001], at 45.0° (the plane's inclination to (310))"]}, "boundary_energy_J_m2": {"r²SCAN": 1.931, "PBEsol": 2.121, "RPBE": 1.595}, "work_of_separation_J_m2": {"r²SCAN": 2.58, "PBEsol": 2.56, "RPBE": 2.0}, "agreement": "The methods agree on the sign of the boundary's energy, and span 27% of r²SCAN's value. The methods agree on the sign of the work of separation, and span 22% of r²SCAN's value.", "r²SCAN_form": {"about": "A bond joins unlike atoms within 2.87 Å, so any between like atoms go uncounted. An atom is disturbed if its nearest shells, of twelve or more atoms, lie, as a root mean square, over a tenth of the shortest bond from their places in either grain. A hole's radius is the distance from its middle to the nearest nucleus. Counts are for one boundary.", "excess_volume_A3_per_A2": 1.07, "repeat_in_coincidence_cells": 1, "repeat's_area_A2": 23.5, "the_boundary's_plane_is": "a glide plane", "disturbed_atoms_per_nm2": 51.0, "net_bonds_missing_per_nm2": 17.0, "bonds_cut_in_separation_per_nm2": 8.5, "shortest_distances_A": {"bicrystal": {"N–N": 3.14, "N–Zr": 2.14, "Zr–Zr": 3.14}, "bulk": {"N–N": 3.24, "N–Zr": 2.29, "Zr–Zr": 3.24}}, "roomiest_hole's_radius_A": {"bicrystal": 2.63, "bulk": 1.99}}, "r²SCAN_sites": {"about": "The 6 most disturbed of the boundary's unlike sites, and then the bulk's.", "columns": ["element", "height_over_the_boundary_A", "in_each_repeat", "bonds", "shortest_bond_A", "mean_bond_A", "voronoi_volume_A3", "bader_charge_e"], "rows": [["Zr", 1.09, 2, 5, 2.14, 2.23, 14.6, 1.94], ["N", 1.07, 2, 5, 2.16, 2.25, 14.9, -1.92], ["Zr", 2.19, 2, 5, 2.16, 2.25, 15.4, 1.86], ["N", 2.1, 2, 5, 2.14, 2.24, 15.7, -1.89], ["Zr", 3.01, 2, 6, 2.2, 2.3, 12.2, 2.02], ["N", 3.07, 2, 6, 2.26, 2.29, 12.0, -2.02], ["Zr", "bulk", null, 6, 2.29, 2.29, 12.1, 1.98], ["N", "bulk", null, 6, 2.29, 2.29, 12.1, -1.98]]}, "r²SCAN_other_forms": [{"repeat_in_coincidence_cells": 1, "boundary_energy_J_m2": 1.94, "excess_volume_A3_per_A2": 0.47}, {"repeat_in_coincidence_cells": 2, "boundary_energy_J_m2": 2.132, "excess_volume_A3_per_A2": 0.75}], "r²SCAN_structure": {"about": "The relaxed bicrystal, in Cartesian Å. One boundary lies at z = 13.37, and the other at about 0.", "cell": [[4.586, 0.0, 0.0], [-2.293, 5.127, 0.0], [0.0, 0.0, 26.748]], "atoms": ["N 0.00 0.93 1.07", "Zr 2.29 0.89 1.09", "N 0.00 4.13 2.10", "Zr 2.29 4.13 2.19", "Zr 0.00 2.13 3.01", "N 2.29 2.03 3.07", "N 0.00 0.01 4.10", "Zr 2.29 0.04 4.14", "Zr 2.29 3.04 5.14", "N 0.00 3.08 5.15", "Zr 0.00 1.01 6.17", "N 2.29 1.04 6.22", "N 2.29 4.09 7.16", "Zr 0.00 4.12 7.21", "N 0.00 2.04 8.22", "Zr 2.29 2.09 8.24", "Zr 2.29 5.09 9.23", "N 0.00 5.12 9.27", "N 2.29 3.10 10.30", "Zr 0.00 3.00 10.37", "Zr 2.29 1.00 11.19", "N 0.00 0.99 11.28", "Zr 2.29 4.24 12.29", "N 0.00 4.20 12.30", "N 2.29 4.20 14.44", "Zr 0.00 4.24 14.46", "N 2.29 0.99 15.47", "Zr 0.00 1.00 15.56", "Zr 2.29 3.00 16.38", "N 0.00 3.10 16.44", "N 2.29 5.12 17.48", "Zr 0.00 5.09 17.52", "Zr 0.00 2.09 18.51", "N 2.29 2.04 18.52", "Zr 2.29 4.12 19.54", "N 0.00 4.09 19.59", "N 0.00 1.04 20.53", "Zr 2.29 1.01 20.58", "N 2.29 3.08 21.60", "Zr 0.00 3.04 21.61", "Zr 0.00 0.04 22.61", "N 2.29 0.01 22.65", "N 0.00 2.03 23.68", "Zr 2.29 2.13 23.74", "Zr 0.00 4.13 24.56", "N 2.29 4.13 24.65", "Zr 0.00 0.89 25.66", "N 2.29 0.93 25.68"]}, "notes_on_the_results": {"doubts": ["In r²SCAN the cleaved cell is spin-polarised."]}, "run_times": ["search for the boundary's low forms, on the learned potential NEP89 (in LAMMPS) and the learned potential PET-MAD, 2 runs: 454 to 563 s each on 16 vCPUs (AMD EPYC, Intel Xeon).", "r²SCAN relaxation of the bulk, in our DFT code (2 atoms): 17 s on 16 vCPUs (AMD EPYC).", "r²SCAN relaxation of one form of the boundary, with single points of it and of the perfect crystal, in our DFT code, 5 runs (48 to 100 atoms): 98 to 290 s each on 16 vCPUs (AMD EPYC).", "choice of the supercell (144 atoms): 1 s on 16 vCPUs (AMD EPYC).", "r²SCAN relaxation of the boundary's supercell, in our DFT code, 2 runs (144 atoms): 32 to 78 s each on 16 vCPUs (AMD EPYC).", "search for the weakest cut, on the learned potential PET-MAD (48 atoms): 41 s on 16 vCPUs (AMD EPYC).", "r²SCAN relaxation and single point of the cleaved cell, in our DFT code (48 atoms): 618 s on 16 vCPUs (AMD EPYC).", "r²SCAN single points of the bicrystal and the perfect crystal, in our DFT code, 2 runs (48 to 52 atoms): 243 to 309 s each on 16 vCPUs (AMD EPYC).", "PBEsol relaxation of the bulk, in our DFT code (2 atoms): 16 s on 16 vCPUs (AMD EPYC).", "PBEsol single points of the bicrystal and the perfect crystal, in our DFT code (48 atoms): 94 s on 16 vCPUs (AMD EPYC).", "PBEsol single point of the cleaved cell, in our DFT code (48 atoms): 333 s on 16 vCPUs (Intel Xeon).", "RPBE relaxation of the bulk, in our DFT code (2 atoms): 15 s on 16 vCPUs (AMD EPYC).", "RPBE single points of the bicrystal and the perfect crystal, in our DFT code (48 atoms): 103 s on 16 vCPUs (AMD EPYC).", "RPBE single point of the cleaved cell, in our DFT code (48 atoms): 231 s on 16 vCPUs (Intel Xeon).", "r²SCAN single points of the bicrystal and the perfect crystal, in our DFT code (100 atoms): 1,134 s on 32 vCPUs (AMD EPYC)."]}